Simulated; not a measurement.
{"formula": "Ag3PS3", "space_group": "R3c", "property": "band gap", "method": {"name": "HSE06, without phonons or spin–orbit coupling, but for the values that name the coupling", "program": "dft", "known_error": "In our tests on 80 compounds of Cu or Ag, HSE06 missed the measured gap by 0.35 eV on average, and was usually too narrow."}, "notes": ["HSE06's band edges were sought on its k-mesh, at points where the ground state's bands lie at or near their edges, and where its own levels pointed to a narrower gap. So a place that symmetry doesn't fix is usually taken from those bands, and is only rough.", "Coordinates of k are in the reciprocal axes of the conventional cell."], "caution": "The crystal's structure or ground state is in some doubt; see the notes after the results.", "values": {"band_gap_eV": 2.06, "gap_type": "indirect", "valence_top_at": "Γ", "conduction_bottom_at": "zone-boundary point k = (0.5, 0.5, 0)", "least_direct_gap_eV": 2.59, "least_direct_gap_at": "near k = (0, 0, 0.5)", "band_gap_with_spin_orbit_eV": 2.06}, "structure": {"cell": {"a": 10.458, "c": 9.39}, "sites": [["Ag", "18b", 0.0434, 0.4219, 0], ["P", "6a", 0, 0, 0.1068], ["S", "18b", 0.2106, 0.0967, 0.0019]], "relaxed_in": "r²SCAN", "starting_structure": "a guess, made by putting other elements into another crystal's structure, and relaxing or resizing it with learned potentials"}, "ground_state": {"method": "r²SCAN", "program": "dft", "energy_above_hull_meV_per_atom": 66, "band_gap_eV": 1.47, "magnetic_order": "none"}, "notes_on_the_results": {"notes": ["Spin–orbit coupling doesn't change the gap in r²SCAN on this structure, and so is taken not to change HSE06's.", "The remaining notes are on the crystal's structure and ground state.", "Another structure of this formula, one built by analogy with a form of Ag₃AsS₃, in space group C2/c, lies 35 meV per atom below the crystal."]}, "run_times": {"this_property": ["HSE06 single point with band energies (14 atoms, 54 k-points, bands at 4 k-points): 50 s on 16 vCPUs (AMD EPYC).", "r²SCAN+SOC single point with band energies (14 atoms, 54 k-points, with a search for the band edges over many further k-points): 35 s on 16 vCPUs (AMD EPYC).", "Together these used 23 vCPU-minutes.", "Of these, the runs added for a study of the band edges with spin–orbit coupling (methods run: r²SCAN+SOC) used 9.3 vCPU-minutes.", "A calculation may also rest on runs that weren't added for it."]}}